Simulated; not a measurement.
{"material": "P2₁/c SrBiO₃(10-1) on C2/m BaBiO₃(10-1)", "family": "junctions of semiconductors and insulators", "design": {"substrate": "BaBiO3", "film": "SrBiO3", "fit": 1}, "method": "One abrupt interface between two stoichiometric slabs in vacuum, at 0 K, with the film strained to the substrate. Indices are on the axes of each space group's standard setting. Each crystal was relaxed beforehand in r²SCAN+rVV10 in VASP. The learned potential PET-MAD ranked its faces and endings, and with D3 chose the arrangement, and but for magnetic metals and some other magnets set the film's thinning and inner displacements and each slab's far face, which DFT holds as they are. r²SCAN+rVV10 in our DFT code (PAW, 480 eV, dipole correction) relaxed up to 6 Å on each side of the interface, and the same atoms of each slab alone, for up to three pairs of endings. The values are those of the pair with the highest work of separation less the cost of its two cuts, which is the potential's less what the bare slabs gain in DFT. Band edges are those of the unstrained bulk crystals in HSE06, plus any spin–orbit shift from r²SCAN in VASP, lined up by the atoms' potentials in each slab's middle, and followed to the interface along any field there.", "check_against_measurements": {"summary": "The valence offsets were compared with published measurements on 103 pairs, whatever face was measured, and the conduction offsets on 40, many of them derived from measured gaps. They were 0.91 and 0.93 eV off (root mean square). Half of the valence offsets were within 0.38 eV, but 19 missed by over 1 eV, and the worst by 3.9 eV. Sorted afterwards, those with a face that is said to be made neutral by a partly filled plane, or with a warning of a field, did no better than predicting no change, and those with a gap of over 6 eV were about 1.2 eV off. The work and the dipole are unchecked. About a fifth of the library was added after this comparison: most of its magnets, ordered alloys and semimetals, every crystal of over 24 atoms, and those with Pr, Nd or a noble gas.", "properties": {"valence offset": {"bar": "missed, with a mean error in a change of 0.92 eV, against a bar of 0.35 and 1.76 for predicting no change", "least_change_taken_as_resolved": "0.95 eV"}, "conduction offset": {"bar": "missed, with a mean error in a change of 0.70 eV, against a bar of 0.35 and 1.42 for predicting no change", "least_change_taken_as_resolved": "0.95 eV"}}}, "known_limit": "Our DFT code often warns that a k-mesh, which is shifted off Γ, lacks the crystal's symmetry. For 107 bulk crystals with that warning, the HSE06 gaps were within 0.1 eV of VASP's. Its effect on the slabs is untested.", "warnings": ["Spin–orbit coupling may close or invert BaBiO₃'s gap, which these edges don't allow for, so they may be out by a few tenths of an eV.", "Spin–orbit coupling may close or invert SrBiO₃'s gap, which these edges don't allow for, so they may be out by a few tenths of an eV.", "Nothing tests how far the two crystals would react in time, or whether this interface could be grown. Other faces, endings or oxygen contents can give very different values."], "caution": "Some of these results are doubtful; see the notes after them.", "substrate": {"formula": "BaBiO3", "space_group": "C2/m", "lattice_lengths_A": [10.615, 6.133, 6.196], "face": "(10-1)", "cells_in_the_ending": 1, "outer_planes_before_relaxing": "O₂, O at 1.2 Å, Ba₂Bi₂ at 1.6 Å, O at 2.1 Å (the cut goes through a plane of O₄, and leaves it partly filled, with O₂)", "on_the_relaxed_bare_face": "each element's outermost atom lies at a depth of 0.0 Å for O, 1.1 Å for Bi and 1.1 Å for Ba", "hse06_gap_eV": 0.59, "r2scan_rvv10_gap_without_spin_orbit_coupling_eV": 0.24, "spin_orbit_coupling_included": true, "bare_ionisation_energy_eV": 5.28, "bare_electron_affinity_eV": 4.69}, "film": {"formula": "SrBiO3", "space_group": "P2_1/c", "lattice_lengths_A": [5.937, 6.121, 10.35], "face": "(10-1)", "cells_in_the_ending": 1, "outer_planes_before_relaxing": "O, O at 0.6 Å, O at 1.2 Å, Sr₂Bi₂ at 1.9 Å (the cut goes through a plane of O₂, and leaves it partly filled, with O)", "on_the_relaxed_bare_face": "each element's outermost atom lies at a depth of 0.0 Å for O, 0.8 Å for Sr and 1.3 Å for Bi", "note": "The lattice lengths are the unstrained crystal's, and the bare levels the strained film's.", "hse06_gap_eV": 1.09, "r2scan_rvv10_gap_without_spin_orbit_coupling_eV": 0.68, "spin_orbit_coupling_included": true, "bare_ionisation_energy_eV": 5.11, "bare_electron_affinity_eV": 4.02}, "fit": "1 cell of SrBiO₃(10-1) on 1 of BaBiO₃(10-1), with [010] along [010], in 53.1 Å² and 160 atoms; the film is strained by +2.1% and +0.2% in the plane and −0.9% along its normal", "values": {"valence_offset_eV": -0.33, "conduction_offset_eV": 0.17, "work_of_separation_J_per_m2": 1.73, "shortest_distance_across_A": 2.11, "interface_dipole_eV": -0.5, "alignment": "straddling (type I), with the lower conduction edge in BaBiO₃ and the higher valence edge in BaBiO₃"}, "standard_errors": {}, "definitions": {"valence_offset_eV": "The film's valence edge less the substrate's.", "conduction_offset_eV": "The film's conduction edge less the substrate's.", "work_of_separation_J_per_m2": "The energy to part the interface into two relaxed slabs, with the film still strained.", "shortest_distance_across_A": "The shortest distance between an atom of the substrate and one of the film.", "interface_dipole_eV": "How far joining raises the film's levels against the substrate's, from where a common vacuum level puts them."}, "search": ["the learned potential PET-MAD, with D3's dispersion, relaxed 96 placings of 4 pairs of endings, and has a work of separation of 1.88 J/m² for this one", "BaBiO₃ ends, before relaxing and in one cell of its face, in O₂, O at 1.2 Å, Ba₂Bi₂ at 1.6 Å, O at 2.1 Å (the cut goes through a plane of O₄, and leaves it partly filled, with O₂)", "SrBiO₃ ends, before relaxing and in one cell of its face, in O, O at 0.6 Å, O at 1.2 Å, Sr₂Bi₂ at 1.9 Å (the cut goes through a plane of O₂, and leaves it partly filled, with O)"], "other_endings": ["in the same DFT with BaBiO₃ ending in another arrangement of the same planes and SrBiO₃ ending in O₂, O at 0.6 Å, Sr₂Bi₂ at 1.3 Å, O at 1.9 Å, which ranks 0.20 J/m² behind: valence offset −0.30 eV, conduction offset +0.20 eV, dipole −0.66 eV and work of separation 1.47 J/m², with a bare ionisation energy of 5.19 eV for BaBiO₃, a bare ionisation energy of 4.83 eV for SrBiO₃ and Bi–O nearest across (its joined cell's furthest atom, of O, moved 2.94 Å; less sure, for a rearranged joined cell and the start of a reaction or of mixing)", "in the same DFT with BaBiO₃ ending in another arrangement of the same planes, which ranks 0.59 J/m² behind: valence offset −0.63 eV, conduction offset −0.13 eV, dipole −0.71 eV and work of separation 1.07 J/m², with a bare ionisation energy of 5.19 eV for BaBiO₃ and O–Bi nearest across (its joined cell's furthest atom, of O, moved 1.03 Å)"], "bonding": "shortest distance across 2.11 Å (O–Bi, the film's atom first); contacts within 1.17 times their covalent radii and 0.7 Å of both atoms' shortest: O–Bi 3.8 per nm² at 2.11–2.12 Å, Bi–O 3.8 per nm² at 2.13 Å, Sr–O 3.8 per nm² at 2.54–2.59 Å, O–Ba 3.8 per nm² at 2.64–2.67 Å", "structure": {"cell_A": [[6.133, 0.0, 0.0], [0.0, 8.656, 0.0], [0.0, 0.0, 61.44]], "symbols": "O O O Ba Bi Bi Ba O O O O O O Ba Bi Bi Ba O O O O O O Ba Bi Bi Ba O O O O O O Ba Bi Bi Ba O O O O O O Ba Bi Bi Ba O O O O O O Ba Bi Bi Ba O O O O O O Ba Bi Bi Ba O O O O O O Ba Bi Bi Ba O O O O O O Sr Bi Bi Sr O O O O O O Sr Bi Bi Sr O O O O O O Sr Bi Bi Sr O O O O O O Sr Bi Bi Sr O O O O O O Sr Bi Bi Sr O O O O O O Sr Bi Bi Sr O O O O O O Sr Bi Bi Sr O O O O O O Sr Bi Bi Sr O O O", "substrate_atoms": 80, "positions_from_the_learned_potential_A": [[4.74, 4.58, 6.91], [1.37, 4.57, 6.92], [3.08, 2.36, 8.1], [6.12, 6.39, 8.06], [3.06, 4.47, 7.99], [3.06, 0.15, 8.01], [6.12, 2.63, 8.0], [3.05, 6.54, 8.5], [1.52, 0.3, 9.39], [4.56, 0.29, 9.43], [1.55, 4.19, 9.72], [4.59, 4.2, 9.72], [0.0, 6.52, 10.73], [3.06, 2.28, 11.0], [6.13, 0.09, 11.09], [6.13, 4.45, 11.16], [3.07, 6.55, 11.14], [6.13, 2.38, 11.5], [4.65, 4.77, 12.61], [1.49, 4.77, 12.61], [4.55, 8.41, 12.74], [1.58, 8.41, 12.74], [3.07, 2.17, 13.77], [0.0, 6.59, 14.18], [3.07, 4.42, 14.22], [3.07, 0.09, 14.22], [0.0, 2.25, 14.27], [3.07, 6.67, 14.68], [1.58, 0.43, 15.71], [4.55, 0.43, 15.71], [1.49, 4.06, 15.84], [4.65, 4.06, 15.84], [0.0, 6.48, 16.87], [3.07, 2.24, 17.28], [0.0, 0.07, 17.32], [0.0, 4.4, 17.32], [3.07, 6.56, 17.36], [6.13, 2.32, 17.77], [4.65, 4.74, 18.8], [1.49, 4.74, 18.8], [4.55, 8.37, 18.94], [1.58, 8.37, 18.94], [3.07, 2.13, 19.97], [0.0, 6.55, 20.38], [3.07, 4.38, 20.42], [3.07, 0.05, 20.42], [0.0, 2.21, 20.46], [3.07, 6.63, 20.87], [1.58, 0.39, 21.9], [4.55, 0.39, 21.9], [1.49, 4.03, 22.04], [4.65, 4.03, 22.04], [0.0, 6.44, 23.07], [3.07, 2.21, 23.48], [0.0, 0.04, 23.52], [0.0, 4.36, 23.52], [3.07, 6.52, 23.56], [6.13, 2.28, 23.97], [4.65, 4.7, 25.0], [1.49, 4.7, 25.0], [4.55, 8.34, 25.13], [1.58, 8.34, 25.13], [3.03, 2.09, 26.18], [6.11, 6.52, 26.58], [3.09, 4.35, 26.61], [3.08, 0.01, 26.61], [0.07, 2.16, 26.64], [3.1, 6.59, 27.02], [1.66, 0.3, 28.14], [4.65, 0.35, 28.01], [1.57, 4.03, 28.38], [4.77, 3.97, 28.11], [0.02, 6.41, 29.28], [3.15, 2.16, 29.61], [6.08, 8.65, 29.73], [6.09, 4.33, 29.73], [2.87, 6.48, 29.68], [6.04, 2.27, 30.24], [4.31, 8.27, 31.05], [1.36, 8.21, 31.59], [1.23, 8.62, 54.53], [4.06, 8.33, 54.15], [5.52, 2.09, 53.27], [2.49, 6.74, 53.3], [5.94, 4.27, 53.27], [5.82, 8.62, 53.25], [2.79, 1.71, 53.76], [0.1, 6.61, 52.71], [1.84, 4.06, 52.89], [1.84, 0.45, 51.93], [5.25, 4.18, 51.3], [5.0, 0.19, 51.24], [3.22, 6.56, 50.89], [0.29, 2.1, 50.44], [3.05, 8.63, 50.32], [3.15, 4.32, 50.37], [5.83, 6.49, 50.27], [2.89, 2.03, 49.77], [1.29, 8.14, 49.26], [1.16, 4.71, 49.13], [4.22, 8.21, 48.62], [4.36, 4.78, 48.49], [5.87, 2.26, 47.99], [2.75, 6.48, 47.48], [6.13, 4.3, 47.4], [6.13, 8.63, 47.4], [3.37, 2.12, 47.32], [0.25, 6.34, 46.82], [1.77, 3.81, 46.32], [1.9, 0.39, 46.19], [4.97, 3.88, 45.67], [4.83, 0.46, 45.55], [3.32, 6.59, 45.05], [0.31, 2.15, 44.54], [3.06, 8.63, 44.46], [3.06, 4.3, 44.46], [5.82, 6.45, 44.38], [2.81, 2.01, 43.88], [1.29, 8.14, 43.38], [1.16, 4.71, 43.25], [4.22, 8.21, 42.73], [4.36, 4.78, 42.6], [5.87, 2.26, 42.1], [2.75, 6.48, 41.6], [6.13, 4.3, 41.52], [6.13, 8.63, 41.52], [3.37, 2.12, 41.44], [0.25, 6.34, 40.94], [1.77, 3.81, 40.44], [1.9, 0.39, 40.3], [4.97, 3.88, 39.79], [4.83, 0.46, 39.66], [3.32, 6.59, 39.16], [0.31, 2.15, 38.66], [3.06, 8.63, 38.58], [3.06, 4.3, 38.58], [5.82, 6.45, 38.5], [2.81, 2.01, 38.0], [1.29, 8.14, 37.49], [1.16, 4.71, 37.36], [4.22, 8.21, 36.85], [4.37, 4.82, 36.73], [5.86, 2.26, 36.23], [2.74, 6.5, 35.73], [6.12, 4.31, 35.65], [6.12, 8.63, 35.64], [3.37, 2.12, 35.56], [0.26, 6.34, 35.04], [1.73, 3.79, 34.57], [1.91, 0.36, 34.45], [4.97, 3.86, 33.93], [4.84, 0.5, 33.82], [3.36, 6.61, 33.29], [0.3, 2.16, 32.75], [3.09, 8.65, 32.74], [3.08, 4.32, 32.75], [5.87, 6.46, 32.58], [2.84, 2.06, 32.25], [1.22, 4.7, 31.38], [4.42, 4.71, 30.97]], "relaxed_positions_A": [[4.74, 4.58, 6.91], [1.37, 4.57, 6.92], [3.08, 2.36, 8.1], [6.12, 6.39, 8.06], [3.06, 4.47, 7.99], [3.06, 0.15, 8.01], [6.12, 2.63, 8.0], [3.05, 6.54, 8.5], [1.52, 0.3, 9.39], [4.56, 0.29, 9.43], [1.55, 4.19, 9.72], [4.59, 4.2, 9.72], [0.0, 6.52, 10.73], [3.06, 2.28, 11.0], [6.13, 0.09, 11.09], [6.13, 4.45, 11.16], [3.07, 6.55, 11.14], [6.13, 2.38, 11.5], [4.65, 4.77, 12.61], [1.49, 4.77, 12.61], [4.55, 8.41, 12.74], [1.58, 8.41, 12.74], [3.07, 2.17, 13.77], [0.0, 6.59, 14.18], [3.07, 4.42, 14.22], [3.07, 0.09, 14.22], [0.0, 2.25, 14.27], [3.07, 6.67, 14.68], [1.58, 0.43, 15.71], [4.55, 0.43, 15.71], [1.49, 4.06, 15.84], [4.65, 4.06, 15.84], [0.0, 6.48, 16.87], [3.07, 2.24, 17.28], [0.0, 0.07, 17.32], [0.0, 4.4, 17.32], [3.07, 6.56, 17.36], [6.13, 2.32, 17.77], [4.65, 4.74, 18.8], [1.49, 4.74, 18.8], [4.55, 8.37, 18.94], [1.58, 8.37, 18.94], [3.07, 2.13, 19.97], [0.0, 6.55, 20.38], [3.07, 4.38, 20.42], [3.07, 0.05, 20.42], [0.0, 2.21, 20.46], [3.07, 6.63, 20.87], [1.58, 0.39, 21.9], [4.55, 0.39, 21.9], [1.49, 4.03, 22.04], [4.65, 4.03, 22.04], [0.0, 6.44, 23.07], [3.07, 2.21, 23.48], [0.0, 0.04, 23.52], [0.0, 4.36, 23.52], [3.07, 6.52, 23.56], [6.13, 2.28, 23.97], [4.65, 4.7, 25.0], [1.49, 4.7, 25.0], [4.55, 8.34, 25.13], [1.58, 8.34, 25.13], [3.03, 2.09, 26.17], [6.12, 6.52, 26.58], [3.09, 4.34, 26.61], [3.09, 0.01, 26.61], [0.07, 2.16, 26.64], [3.11, 6.59, 27.03], [1.65, 0.3, 28.13], [4.65, 0.36, 28.02], [1.56, 4.02, 28.37], [4.76, 3.96, 28.1], [0.02, 6.42, 29.26], [3.14, 2.17, 29.62], [6.08, 8.65, 29.74], [6.09, 4.33, 29.73], [2.87, 6.48, 29.69], [6.04, 2.27, 30.25], [4.31, 8.27, 31.05], [1.36, 8.21, 31.58], [1.23, 8.62, 54.54], [4.06, 8.33, 54.15], [5.52, 2.09, 53.27], [2.49, 6.74, 53.31], [5.93, 4.27, 53.28], [5.81, 8.62, 53.25], [2.78, 1.71, 53.76], [0.1, 6.6, 52.71], [1.84, 4.06, 52.89], [1.84, 0.45, 51.93], [5.24, 4.18, 51.3], [5.0, 0.19, 51.25], [3.22, 6.56, 50.89], [0.29, 2.1, 50.45], [3.05, 8.63, 50.33], [3.15, 4.32, 50.37], [5.83, 6.49, 50.27], [2.89, 2.03, 49.78], [1.29, 8.14, 49.27], [1.15, 4.71, 49.13], [4.22, 8.21, 48.62], [4.36, 4.78, 48.49], [5.87, 2.26, 47.99], [2.75, 6.47, 47.49], [6.13, 4.3, 47.41], [6.12, 8.63, 47.41], [3.37, 2.12, 47.33], [0.25, 6.34, 46.83], [1.77, 3.81, 46.33], [1.9, 0.39, 46.19], [4.97, 3.88, 45.68], [4.83, 0.46, 45.55], [3.32, 6.58, 45.05], [0.31, 2.14, 44.54], [3.06, 8.62, 44.47], [3.06, 4.3, 44.47], [5.82, 6.45, 44.39], [2.81, 2.01, 43.88], [1.29, 8.14, 43.38], [1.15, 4.71, 43.25], [4.22, 8.21, 42.74], [4.36, 4.78, 42.61], [5.87, 2.26, 42.11], [2.75, 6.47, 41.6], [6.13, 4.3, 41.52], [6.12, 8.63, 41.52], [3.37, 2.12, 41.44], [0.25, 6.34, 40.94], [1.77, 3.81, 40.44], [1.9, 0.39, 40.31], [4.97, 3.88, 39.8], [4.83, 0.46, 39.67], [3.32, 6.58, 39.17], [0.31, 2.14, 38.66], [3.06, 8.62, 38.58], [3.06, 4.3, 38.58], [5.82, 6.45, 38.5], [2.81, 2.01, 38.0], [1.29, 8.14, 37.5], [1.15, 4.71, 37.37], [4.22, 8.21, 36.85], [4.37, 4.82, 36.73], [5.86, 2.25, 36.24], [2.74, 6.5, 35.74], [6.12, 4.3, 35.65], [6.12, 8.63, 35.65], [3.37, 2.12, 35.56], [0.26, 6.34, 35.03], [1.72, 3.77, 34.56], [1.91, 0.37, 34.45], [4.96, 3.85, 33.93], [4.84, 0.51, 33.82], [3.37, 6.61, 33.3], [0.3, 2.16, 32.76], [3.09, 8.65, 32.75], [3.08, 4.31, 32.76], [5.87, 6.46, 32.58], [2.84, 2.06, 32.24], [1.23, 4.71, 31.37], [4.42, 4.72, 30.97]], "largest_force_eV_per_A": 0.068}, "notes_on_the_results": {"warnings": ["BaBiO₃'s bare levels, and so the dipole, are those of its partly filled plane, and may be far from a real surface's. So may the line-up, where the crystals hardly bond.", "SrBiO₃'s bare levels, and so the dipole, are those of its partly filled plane, and may be far from a real surface's. So may the line-up, where the crystals hardly bond."]}, "run_times": ["structure search with the learned potential PET-MAD and D3 (160 atoms): 749 s on 16 vCPUs (AMD EPYC).", "r²SCAN+rVV10 potentials and edges of a bulk crystal in our DFT code, 2 runs (10 to 20 atoms): 6 to 9 s each on 16 vCPUs (AMD EPYC, Intel Xeon).", "HSE06 band edges of a bulk crystal in our DFT code (10 atoms): 16 s on 16 vCPUs (AMD EPYC).", "HSE06 band edges of a bulk crystal in our DFT code (20 atoms): 9 s on 60 vCPUs (AMD EPYC).", "r²SCAN+rVV10 relaxation of a slab in our DFT code, 7 runs (80 to 160 atoms): 97 to 1,179 s each on 16 vCPUs (Intel Xeon).", "r²SCAN+rVV10 single point of a slab in our DFT code, 7 runs (80 to 160 atoms): 59 to 529 s each on 16 vCPUs (AMD EPYC, Intel Xeon)."]}